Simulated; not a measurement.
{"formula": "Ba2NiC2", "space_group": "P-3m1", "property": "Bader charges", "method": {"name": "r²SCAN, with Bader's analysis of the density", "program": "our DFT code", "known_error": "In our tests on over 100 crystals, our DFT code's and VASP's mean charges of an element differed by 0.01 e in the median, and by about 0.3 e at most, in perchlorates, where our DFT code's match a calculation with all the electrons."}, "notes": ["A Bader charge is not an oxidation state: in a salt it's usually smaller, and in an alloy it also counts how the atoms share the space.", "Our own script averages the atoms' charges, and gives any maximum of the density on a bond between two like atoms of a non-metal or metalloid to those atoms.", "Electrons between the atoms, as in an electride, count as an atom's unless the density has a maximum there.", "The remaining notes are on the crystal's structure and ground state.", "r²SCAN can give a metal moments that are too large, or that the real one lacks, and can choose the wrong order."], "values": {"mean_charges_e": {"Ba": 1.06, "Ni": -0.3, "C": -0.91}, "mean_basin_volumes_Å3": {"Ba": 30.8, "Ni": 22.1, "C": 15.2}}, "structure": {"cell": {"a": 5.168, "c": 4.931}, "sites": [["Ba", "2d", "1/3", "2/3", 0.2859], ["Ni", "1a", 0, 0, 0], ["C", "2c", 0, 0, 0.3675]], "relaxed_in": "r²SCAN", "starting_structure": "a guess, made by putting other elements into another crystal's structure, and relaxing or resizing it with learned potentials"}, "ground_state": {"method": "r²SCAN", "program": "our DFT code", "energy_above_hull_meV_per_atom": 0, "magnetic_order": "ferromagnetic", "kind_of_order_is_decided_in_this_method": false}, "run_times": {"this_property": ["Our DFT code, r²SCAN single point with Bader charges (5 atoms, 900 k-points, spin-polarised): 41 s on 4 vCPUs (AMD EPYC)."]}}